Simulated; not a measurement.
{"reaction": "TaH(CH3)2Cl2 + AlH3 → TaH2(CH3)Cl2 + AlH2(CH3)", "what": "Exchange of ligands in the gas: CH3 on Ta changes places with H on the Al of AlH3.", "about": "One reaction of two uncharged molecules in the gas. The first is a precursor for atomic layer or chemical vapour deposition, a fragment of one or the product of its earlier exchanges, and the other a co-reactant, etchant, by-product or radical that it may meet. Such reactions run where doses overlap, and are only analogues of those on a surface. The reaction was listed by rule, so the same pair may react faster in another way, and its molecules may never have been made. Each is taken as a monomer, though some, such as BH3 and many of Al's, dimerise. Formulas show which atoms are joined, and no multiple bonds.", "method": {"program": "PySCF 2.15.1, in Gaussian basis sets with density fitting. Elements beyond Kr have scalar-relativistic core potentials, and lighter ones no relativity.", "search": "The learned potential OrbMol-v2 searched each molecule's shapes, conformers and spins. It sought the path from random guesses with the bonds half made, and by drawing the free molecules together, and followed each saddle down on both sides. Isomers of one complex are taken to interconvert freely.", "structures": "The lowest few forms of each molecule and the lowest path's saddles were relaxed in ωB97X-D3(BJ), in def2-TZVP with def2-SVP on C and H. So were that path's intermediates, and the reactants' complex and the deepest one where the potential binds them by over 34 kJ/mol, in one whole spin. That functional also gave the harmonic vibrations (by finite differences), the dipoles, the Mayer bond orders and the Hirshfeld charges, whose free atoms are spherical, spin-restricted Hartree–Fock ones.", "energies": "Single points on those structures in def2-TZVPD, with no counterpoise correction. ωB97M-V is the main method, and each molecule has the spin that is lowest in it. Open shells are unrestricted, and so is a singlet saddle, pair's complex or molecule with a partly filled d shell, where ωB97X-D3(BJ) finds that lower. Those states were tested for stability only in that functional, from which the others start. The d⁰ molecules of Cr, Ru and Os were tested too, unless a doubt says otherwise, but are taken as open shells only where all four functionals prefer that by 8 kJ/mol or more, since exact exchange favours it. Other singlet molecules are restricted and untested. r²SCAN has no exact exchange, and usually puts barriers too low. Spin–orbit coupling is left out, but for the levels of free O, OH and halogen atoms, which are from separate first-order PBE0 runs in our DFT code.", "CCSD(T)": "On restricted Hartree–Fock orbitals with a frozen core, in def2-TZVPP, plus MP2's change on going to def2-QZVPP. It isn't extrapolated to a complete basis. Transition metals' outer s and p shells, and the d shells of Ga to Br and In to I, are correlated in these valence bases with no counterpoise correction, which overbinds their saddles and complexes (by up to 26 kJ/mol, or 39%, in a few tests in MP2).", "thermal_terms": "Ideal gases at 1 bar, of rigid rotors with unscaled harmonic vibrations, each in one conformer. The entropy of modes under about 100 cm⁻¹ is damped by Grimme's formula. All the methods share these terms.", "rates": "Transition-state theory from the free reactants over each saddle, with Eckart's tunnelling. That is in series with their meeting, as hard spheres 5 Å across, and with the products' parting, by detailed balance with such a meeting (or for a single product, with its falling apart at kT/h). They're forward rates, in the limit of high pressure, with any complex in a steady state. An error of 10 kJ/mol changes one eightfold at 300 °C. The shared entropies' error can be tenfold too, and isn't in the spread."}, "known_errors": ["Against measurements on small molecules, ωB97M-V missed three of our five marks. Its reaction enthalpies are off by 7 kJ/mol on average (8%) in 27 cases with no transition metal, which passed, and by 20 (24%) in 14 with one, which missed. Its 16 rates of abstraction are off threefold on average, which passed. Its 12 other rates are off twentyfold, and their changes between like cases by 106%, which missed. The worst are its only two of transition metals: Ti(NMe2)4 with NH3 is ten million times too slow, for no known reason, and Fe(CO)4 with H2, which changes spin, 20,000 times too fast. Its 20 activation energies are off by 7 kJ/mol (42%), which missed. In that order CCSD(T), which lacks that Ti case, is off by 6%, 16%, elevenfold, eightfold and 21%. Four more cases have no calculated rate. Nearly all the rates are of silanes and germanes, and none is of Mo, W, Ru, Rh or Ir, nor of an exchange between centres, a silylation, an addition to an oxo or a transfer of O.", "In 47 random cases with a rate, most of them small, a separate search from other random starts gave one over ten times higher in 1 (2%), by 300,000 times, and over ten times lower in 2.", "DFT refines only the potential's lowest saddle for a stage, unless that fails. "], "molecules": {"TaH(CH3)2Cl2": {"spin": "singlet", "reacting_bonds": ["Ta–C 2.13 Å, order 1.10"], "charges_e": ["Ta +0.63"], "dipole_D": 1.78, "symmetry_number": 2}, "AlH3": {"spin": "singlet", "reacting_bonds": ["Al–H 1.59 Å, order 0.95"], "charges_e": ["Al +0.49"], "dipole_D": 0.0, "symmetry_number": 6}, "TaH2(CH3)Cl2": {"spin": "singlet", "reacting_bonds": ["Ta–H 1.75 Å, order 0.99"], "charges_e": ["Ta +0.59"], "dipole_D": 1.86, "symmetry_number": 2}, "AlH2(CH3)": {"spin": "singlet", "reacting_bonds": ["Al–C 1.95 Å, order 1.07"], "charges_e": ["Al +0.52"], "dipole_D": 0.82, "symmetry_number": 2}}, "reaction_enthalpy_at_298_K_kJ_mol": {"ωB97M-V": 3.7, "PW6B95-D3(BJ)": 4.3, "PBE0-D3(BJ)": 4.6, "r²SCAN-D4": 4.8, "CCSD(T)": 7.4, "range": "3.7 kJ/mol, of values near zero", "signs": "agree"}, "of_which_zero_point_kJ_mol": 3.7, "reaction_entropy_at_298_K_J_mol_K": 25.3, "ωB97M-V_reaction_free_energy_at_1_bar_kJ_mol": {"100 °C": -5.6, "200 °C": -7.7, "300 °C": -9.8, "400 °C": -11.8}, "paths": [{"whole_spin": "singlet", "tries": 128, "path": "The lowest found. A lower one may exist.", "stages": [{"no_barrier": "On the potential the free reactants can fall together into an intermediate with both the old and the new bonds with no barrier. ωB97X-D3(BJ) single points at 22 places on that approach, from +19 to -105 kJ/mol over those molecules in their lowest spins, show none over 4 kJ/mol, though one between two of them wouldn't show, and that functional and basis tend to bind more than ωB97M-V does."}, {"saddle_between": "an intermediate with both the old and the new bonds and the products' complex, by descents on the potential, whose saddle is like this one", "imaginary_mode_cm-1": "128i", "enthalpy_over_the_free_reactants_at_298_K_kJ_mol": {"ωB97M-V": -40.1, "PW6B95-D3(BJ)": -45.0, "PBE0-D3(BJ)": -43.7, "r²SCAN-D4": -44.0, "CCSD(T)": -43.4, "range": "4.9 kJ/mol, 11% of their mean size", "signs": "agree"}, "of_which_zero_point_kJ_mol": 11.9, "entropy_at_298_K_J_mol_K": -167.7, "parting": ["Ta–C 2.53 Å, order 0.42", "Al–H 1.71 Å, order 0.36"], "forming": ["Ta–H 1.89 Å, order 0.55", "Al–C 2.05 Å, order 0.72"], "other_bonds_between_the_two": ["Ta–Al 2.90 Å, order 0.31"], "charge_on_the_first_reactants_atoms_e": 0.1, "structure_Å": "Ta 0.00 0.00 0.00; C -0.14 2.04 -0.53; H -0.67 2.72 0.15; H -0.35 2.29 -1.58; H 0.96 2.20 -0.37; C -0.08 -2.46 0.59; H 0.39 -2.26 1.57; H 0.71 -2.68 -0.15; H -0.57 -3.45 0.74; Cl 0.42 -0.57 -2.18; Cl -0.39 0.51 2.20; H 1.64 -0.50 0.43; Al -2.03 -2.06 0.13; H -1.83 -0.40 -0.24; H -2.44 -2.75 -1.23; H -2.93 -2.09 1.44"}], "lowest_complexes_found": [{"what": "the reactants' complex", "enthalpy_over_the_free_reactants_at_298_K_kJ_mol": {"ωB97M-V": -108.1, "PW6B95-D3(BJ)": -117.7, "PBE0-D3(BJ)": -117.7, "r²SCAN-D4": -113.7, "range": "9.6 kJ/mol, 8% of their mean size", "signs": "agree"}, "entropy_at_298_K_J_mol_K": -155.5, "parting": ["Ta–C 2.16 Å, order 1.11", "Al–H 1.69 Å, order 0.45"], "forming": ["Ta–H 1.94 Å, order 0.47", "Al–C 3.18 Å, order 0.03"], "other_bonds_between_the_two": ["Ta–Al 2.85 Å, order 0.41", "H–Al 1.71 Å, order 0.40"], "charge_on_the_first_reactants_atoms_e": 0.05}, {"what": "the products' complex", "enthalpy_over_the_free_reactants_at_298_K_kJ_mol": {"ωB97M-V": -104.8, "PW6B95-D3(BJ)": -114.1, "PBE0-D3(BJ)": -116.0, "r²SCAN-D4": -109.7, "range": "11.2 kJ/mol, 10% of their mean size", "signs": "agree"}, "entropy_at_298_K_J_mol_K": -157.2, "parting": ["Ta–C 3.76 Å, order 0.02", "Al–H 1.71 Å, order 0.42"], "forming": ["Ta–H 1.90 Å, order 0.50", "Al–C 1.95 Å, order 1.09"], "other_bonds_between_the_two": ["Ta–Al 2.80 Å, order 0.39", "Ta–H 1.90 Å, order 0.50"], "charge_on_the_first_reactants_atoms_e": -0.1}, {"what": "an intermediate with both the old and the new bonds", "enthalpy_over_the_free_reactants_at_298_K_kJ_mol": {"ωB97M-V": -91.2, "PW6B95-D3(BJ)": -100.5, "PBE0-D3(BJ)": -99.5, "r²SCAN-D4": -92.8, "range": "9.3 kJ/mol, 10% of their mean size", "signs": "agree"}, "entropy_at_298_K_J_mol_K": -159.2, "parting": ["Ta–C 2.32 Å, order 0.64", "Al–H 1.68 Å, order 0.42"], "forming": ["Ta–H 1.90 Å, order 0.48", "Al–C 2.13 Å, order 0.56"], "other_bonds_between_the_two": ["Ta–Al 2.77 Å, order 0.39"], "charge_on_the_first_reactants_atoms_e": 0.1}]}], "rates": {"°C": [100, 200, 300, 400], "log10_rate_constant_cm3_per_molecule_and_s": {"ωB97M-V": [-9.8, -10.5, -11.1, -11.5], "PW6B95-D3(BJ)": [-9.6, -10.1, -10.7, -11.1], "PBE0-D3(BJ)": [-9.6, -10.2, -10.8, -11.2], "r²SCAN-D4": [-9.6, -10.2, -10.8, -11.2], "CCSD(T)": [-9.7, -10.2, -10.8, -11.2], "range": [0.2, 0.4, 0.4, 0.4]}, "ωB97M-V_log10_chance_per_collision": [-0.4, -1.2, -1.8, -2.3], "ωB97M-V_limited_at_300_°C_by": "a saddle", "ωB97M-V_tunnelling_factor_at_the_highest_saddle": [1.0, 1.0, 1.0, 1.0]}, "doubts": ["Some of these results are doubtful; see the notes after them."], "notes_on_the_results": {"doubts": ["Its highest saddle lies below the free reactants in electronic energy, where transition-state theory overstates the rate."]}, "run_times": ["search over shapes, conformers and spins, with the learned potential OrbMol-v2, 4 runs (4 to 12 atoms): 13 to 26 s each on 4 vCPUs (AMD EPYC, Intel Xeon).", "ωB97X-D3(BJ) relaxations and vibrations, and single points in four functionals, in PySCF, 3 runs (9 to 12 atoms): 304 to 526 s each on 8 vCPUs (AMD EPYC).", "ωB97X-D3(BJ) relaxations and vibrations, and single points in four functionals, in PySCF, 2 runs (4 to 7 atoms): 15 to 45 s each on 4 vCPUs (AMD EPYC).", "search for a reaction's path, with the learned potential OrbMol-v2, 2 runs (16 atoms): 457 to 489 s each on 16 vCPUs (AMD EPYC).", "ωB97X-D3(BJ) single points along a path, in PySCF (16 atoms): 454 s on 8 vCPUs (AMD EPYC).", "ωB97X-D3(BJ) saddle search and vibrations, and single points in four functionals, in PySCF (16 atoms): 820 s on 8 vCPUs (Intel Xeon).", "ωB97X-D3(BJ) relaxation of a complex, its vibrations, and single points in four functionals, in PySCF, 3 runs (16 atoms): 987 to 1,073 s each on 8 vCPUs (AMD EPYC, Intel Xeon).", "CCSD(T) in a triple-zeta basis, and MP2 in that and a quadruple-zeta one, in PySCF, 2 runs (12 to 16 atoms): 1,436 to 5,403 s each on 16 vCPUs (AMD EPYC).", "CCSD(T) in a triple-zeta basis, and MP2 in that and a quadruple-zeta one, in PySCF, 2 runs (4 to 7 atoms): 7 to 32 s each on 4 vCPUs (AMD EPYC).", "search for forms with the ligands in other places, with the learned potential OrbMol-v2 (9 atoms): 32 s on 4 vCPUs (AMD EPYC).", "CCSD(T) in a triple-zeta basis, and MP2 in that and a quadruple-zeta one, in PySCF (9 atoms): 543 s on 8 vCPUs (AMD EPYC)."]}